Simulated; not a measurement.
{"material": "Pm-3m RbAu(110) on Pnma LaBO₃(011)", "family": "junctions of semiconductors and insulators", "design": {"substrate": "LaBO3", "film": "RbAu", "fit": 1}, "method": "One abrupt interface between two stoichiometric slabs in vacuum, at 0 K, with the film strained to the substrate. Indices are on the axes of each space group's standard setting. Each crystal was relaxed beforehand in r²SCAN+rVV10 in VASP. The learned potential PET-MAD ranked its faces and endings, and with D3 chose the arrangement, and but for magnetic metals and some other magnets set the film's thinning and inner displacements and each slab's far face, which DFT holds as they are. r²SCAN+rVV10 in our DFT code (PAW, 480 eV, dipole correction) relaxed up to 6 Å on each side of the interface, and the same atoms of each slab alone, for up to three pairs of endings. The values are those of the pair with the highest work of separation less the cost of its two cuts, which is the potential's less what the bare slabs gain in DFT. Band edges are those of the unstrained bulk crystals in HSE06, plus any spin–orbit shift from r²SCAN in VASP, lined up by the atoms' potentials in each slab's middle, and followed to the interface along any field there.", "check_against_measurements": {"summary": "The valence offsets were compared with published measurements on 103 pairs, whatever face was measured, and the conduction offsets on 40, many of them derived from measured gaps. They were 0.91 and 0.93 eV off (root mean square). Half of the valence offsets were within 0.38 eV, but 19 missed by over 1 eV, and the worst by 3.9 eV. Sorted afterwards, those with a face that is said to be made neutral by a partly filled plane, or with a warning of a field, did no better than predicting no change, and those with a gap of over 6 eV were about 1.2 eV off. The work and the dipole are unchecked. About a fifth of the library was added after this comparison: most of its magnets, ordered alloys and semimetals, every crystal of over 24 atoms, and those with Pr, Nd or a noble gas.", "properties": {"valence offset": {"bar": "missed, with a mean error in a change of 0.92 eV, against a bar of 0.35 and 1.76 for predicting no change", "least_change_taken_as_resolved": "0.95 eV"}, "conduction offset": {"bar": "missed, with a mean error in a change of 0.70 eV, against a bar of 0.35 and 1.42 for predicting no change", "least_change_taken_as_resolved": "0.95 eV"}}}, "warnings": ["Nothing tests how far the two crystals would react in time, or whether this interface could be grown. Other faces, endings or oxygen contents can give very different values."], "substrate": {"formula": "LaBO3", "space_group": "Pnma", "lattice_lengths_A": [5.806, 5.108, 8.235], "face": "(011)", "cells_in_the_ending": 1, "outer_planes_before_relaxing": "La₂O₂, O₄ at 0.7 Å, B₄ at 1.5 Å, O₄ at 2.2 Å", "on_the_relaxed_bare_face": "each element's outermost atom lies at a depth of 0.0 Å for O, 0.2 Å for La and 1.3 Å for B", "hse06_gap_eV": 6.73, "r2scan_rvv10_gap_without_spin_orbit_coupling_eV": 5.33, "spin_orbit_coupling_included": true, "bare_ionisation_energy_eV": 5.91, "bare_electron_affinity_eV": -0.82}, "film": {"formula": "RbAu", "space_group": "Pm-3m", "lattice_lengths_A": [4.047, 4.047, 4.047], "face": "(110)", "cells_in_the_ending": 1, "outer_planes_before_relaxing": "RbAu, RbAu at 2.9 Å", "on_the_relaxed_bare_face": "each element's outermost atom lies at a depth of 0.0 Å for Rb and 0.1 Å for Au", "note": "The lattice lengths are the unstrained crystal's, and the bare levels the strained film's.", "hse06_gap_eV": 0.18, "r2scan_rvv10_gap_without_spin_orbit_coupling_eV": 0.38, "spin_orbit_coupling_included": true, "bare_ionisation_energy_eV": 2.88, "bare_electron_affinity_eV": 2.7}, "fit": "5 cells of RbAu(110) on 2 of LaBO₃(011), with [1-10] along [100], in 112.5 Å² and 280 atoms; the film is strained by +1.5% and −4.2% in the plane and +1.6% along its normal", "values": {"valence_offset_eV": 3.48, "conduction_offset_eV": -3.07, "work_of_separation_J_per_m2": 0.91, "shortest_distance_across_A": 2.83, "interface_dipole_eV": 0.45, "alignment": "straddling (type I), with the lower conduction edge in RbAu and the higher valence edge in RbAu"}, "standard_errors": {}, "definitions": {"valence_offset_eV": "The film's valence edge less the substrate's.", "conduction_offset_eV": "The film's conduction edge less the substrate's.", "work_of_separation_J_per_m2": "The energy to part the interface into two relaxed slabs, with the film still strained.", "shortest_distance_across_A": "The shortest distance between an atom of the substrate and one of the film.", "interface_dipole_eV": "How far joining raises the film's levels against the substrate's, from where a common vacuum level puts them."}, "search": ["the learned potential PET-MAD, with D3's dispersion, relaxed 32 placings, and has a work of separation of 0.99 J/m² for this one", "LaBO₃ ends, before relaxing and in one cell of its face, in La₂O₂, O₄ at 0.7 Å, B₄ at 1.5 Å, O₄ at 2.2 Å", "RbAu ends, before relaxing and in one cell of its face, in RbAu, RbAu at 2.9 Å"], "other_endings": [], "bonding": "shortest distance across 2.83 Å (Rb–O, the film's atom first); contacts within 1.17 times their covalent radii and 0.7 Å of both atoms' shortest: Rb–O 12.4 per nm² at 2.83–3.25 Å, Au–La 4.4 per nm² at 3.04–3.72 Å, Rb–B 2.7 per nm² at 3.34–3.41 Å, Rb–La 0.9 per nm² at 3.54 Å", "structure": {"cell_A": [[5.806, 0.0, 0.0], [0.0, 19.382, 0.0], [0.0, 0.0, 56.0]], "symbols": "La La O O O O O O B B B B O O O O O O La La La La O O O O O O B B B B O O O O O O La La La La O O O O O O B B B B O O O O O O La La La La O O O O O O B B B B O O O O O O La La La La O O O O O O B B B B O O O O O O La La La La O O O O O O B B B B O O O O O O La La La La O O O O O O B B B B O O O O O O La La La La O O O O O O B B B B O O O O O O La La La La O O O O O O B B B B O O O O O O La La La La O O O O O O B B B B O O O O O O La La Rb Au Rb Au Rb Au Rb Au Rb Au Rb Au Rb Au Rb Au Rb Au Rb Au Rb Au Rb Au Rb Au Rb Au Rb Au Rb Au Rb Au Rb Au Rb Au Rb Au Rb Au Rb Au Rb Au Rb Au Rb Au Rb Au Rb Au Rb Au Rb Au Rb Au Rb Au Rb Au Rb Au Rb Au Rb Au Rb Au Rb Au Rb Au Rb Au Rb Au", "substrate_atoms": 200, "positions_from_the_learned_potential_A": [[1.47, 2.44, 6.75], [1.44, 7.29, 6.75], [0.73, 4.84, 6.57], [2.17, 9.68, 6.57], [3.38, 6.13, 7.31], [5.33, 1.28, 7.31], [3.38, 3.67, 7.34], [5.33, 8.51, 7.34], [3.38, 4.91, 7.93], [5.33, 0.06, 7.93], [2.36, 9.69, 7.92], [0.54, 4.84, 7.92], [2.37, 1.19, 8.62], [0.53, 6.04, 8.62], [2.34, 8.51, 8.65], [0.57, 3.67, 8.65], [5.26, 0.08, 9.33], [3.45, 4.93, 9.33], [4.33, 2.51, 9.42], [4.38, 7.36, 9.42], [1.51, 5.03, 10.85], [1.4, 0.19, 10.85], [0.53, 7.42, 10.99], [2.37, 2.58, 10.99], [3.48, 8.78, 11.54], [5.23, 3.93, 11.54], [3.41, 6.4, 11.62], [5.3, 1.55, 11.62], [3.39, 7.61, 12.27], [5.32, 2.77, 12.27], [2.42, 2.61, 12.36], [0.49, 7.46, 12.36], [2.39, 3.83, 13.0], [0.51, 8.67, 13.0], [2.33, 1.45, 13.08], [0.57, 6.29, 13.08], [5.3, 2.8, 13.64], [3.41, 7.65, 13.64], [4.32, 5.19, 13.77], [4.39, 0.35, 13.77], [1.49, 7.72, 15.2], [1.41, 2.88, 15.2], [0.51, 0.42, 15.33], [2.39, 5.27, 15.33], [3.48, 1.78, 15.89], [5.23, 6.62, 15.89], [3.41, 9.09, 15.97], [5.3, 4.24, 15.97], [3.39, 0.62, 16.61], [5.32, 5.46, 16.61], [2.42, 5.3, 16.7], [0.49, 0.46, 16.7], [2.39, 6.52, 17.34], [0.51, 1.68, 17.34], [2.33, 4.14, 17.43], [0.57, 8.99, 17.43], [5.3, 5.49, 17.98], [3.41, 0.65, 17.98], [4.32, 7.89, 18.11], [4.39, 3.04, 18.11], [1.49, 0.73, 19.54], [1.41, 5.57, 19.54], [0.51, 3.12, 19.67], [2.39, 7.96, 19.67], [3.48, 4.47, 20.23], [5.23, 9.32, 20.23], [3.41, 2.09, 20.31], [5.3, 6.94, 20.31], [3.39, 3.31, 20.95], [5.32, 8.15, 20.95], [2.42, 8.0, 21.05], [0.49, 3.15, 21.05], [2.39, 9.21, 21.69], [0.51, 4.37, 21.69], [2.33, 6.83, 21.77], [0.57, 1.99, 21.77], [5.28, 8.18, 22.32], [3.42, 3.33, 22.32], [4.3, 0.89, 22.44], [4.41, 5.74, 22.43], [1.47, 3.4, 23.88], [1.42, 8.26, 23.87], [0.53, 5.83, 24.02], [2.38, 0.94, 24.08], [3.47, 7.12, 24.57], [5.23, 2.27, 24.57], [3.39, 4.76, 24.62], [5.31, 9.6, 24.63], [3.41, 5.96, 25.3], [5.29, 1.12, 25.32], [2.39, 1.0, 25.48], [0.51, 5.86, 25.41], [2.36, 2.25, 26.05], [0.54, 7.09, 26.02], [2.37, 9.5, 26.09], [0.53, 4.66, 26.07], [5.15, 1.14, 26.68], [3.55, 5.97, 26.66], [4.31, 3.53, 26.56], [4.38, 8.33, 26.57], [1.47, 12.14, 6.75], [1.44, 16.98, 6.75], [0.73, 14.53, 6.57], [2.17, 19.37, 6.57], [3.38, 15.82, 7.31], [5.33, 10.97, 7.31], [3.38, 13.36, 7.34], [5.33, 18.2, 7.34], [3.38, 14.6, 7.93], [5.33, 9.75, 7.93], [2.36, 19.38, 7.92], [0.54, 14.53, 7.92], [2.37, 10.88, 8.62], [0.53, 15.73, 8.62], [2.34, 18.21, 8.65], [0.57, 13.36, 8.65], [5.26, 9.77, 9.33], [3.45, 14.62, 9.33], [4.33, 12.2, 9.42], [4.38, 17.05, 9.42], [1.51, 14.72, 10.85], [1.4, 9.88, 10.85], [0.53, 17.11, 10.99], [2.37, 12.27, 10.99], [3.48, 18.47, 11.54], [5.23, 13.62, 11.54], [3.41, 16.09, 11.62], [5.3, 11.24, 11.62], [3.39, 17.3, 12.27], [5.32, 12.46, 12.27], [2.42, 12.3, 12.36], [0.49, 17.15, 12.36], [2.39, 13.52, 13.0], [0.51, 18.37, 13.0], [2.33, 11.14, 13.08], [0.57, 15.99, 13.08], [5.3, 12.49, 13.64], [3.41, 17.34, 13.64], [4.32, 14.88, 13.77], [4.39, 10.04, 13.77], [1.49, 17.41, 15.2], [1.41, 12.57, 15.2], [0.51, 10.12, 15.33], [2.39, 14.96, 15.33], [3.48, 11.47, 15.89], [5.23, 16.31, 15.89], [3.41, 18.78, 15.97], [5.3, 13.93, 15.97], [3.39, 10.31, 16.61], [5.32, 15.15, 16.61], [2.42, 14.99, 16.7], [0.49, 10.15, 16.7], [2.39, 16.21, 17.34], [0.51, 11.37, 17.34], [2.33, 13.83, 17.43], [0.57, 18.68, 17.43], [5.3, 15.19, 17.98], [3.41, 10.34, 17.98], [4.32, 17.58, 18.11], [4.39, 12.73, 18.11], [1.49, 10.42, 19.54], [1.41, 15.26, 19.54], [0.51, 12.81, 19.67], [2.39, 17.65, 19.67], [3.48, 14.16, 20.23], [5.23, 19.01, 20.23], [3.41, 11.78, 20.31], [5.3, 16.63, 20.31], [3.39, 13.0, 20.95], [5.32, 17.84, 20.95], [2.42, 17.69, 21.05], [0.49, 12.84, 21.05], [2.39, 18.9, 21.69], [0.51, 14.06, 21.69], [2.33, 16.52, 21.77], [0.57, 11.68, 21.77], [5.28, 17.87, 22.32], [3.43, 13.03, 22.32], [4.3, 10.58, 22.44], [4.41, 15.43, 22.44], [1.48, 13.1, 23.87], [1.43, 17.95, 23.87], [0.54, 15.53, 24.03], [2.38, 10.71, 24.06], [3.47, 16.81, 24.59], [5.24, 11.96, 24.6], [3.4, 14.45, 24.65], [5.31, 19.3, 24.65], [3.38, 15.65, 25.33], [5.29, 10.79, 25.32], [2.39, 10.72, 25.46], [0.51, 15.55, 25.42], [2.35, 11.94, 26.09], [0.52, 16.78, 26.03], [2.35, 19.19, 26.17], [0.52, 14.34, 26.06], [5.15, 10.79, 26.68], [3.42, 15.67, 26.69], [4.35, 13.18, 26.57], [4.41, 18.06, 26.58], [3.48, 13.73, 49.43], [0.58, 15.67, 49.29], [0.58, 13.73, 46.48], [3.49, 15.67, 46.54], [3.48, 13.73, 43.63], [0.58, 15.67, 43.63], [0.58, 13.73, 40.72], [3.48, 15.67, 40.72], [3.48, 13.73, 37.81], [0.58, 15.67, 37.81], [0.58, 13.73, 34.9], [3.48, 15.67, 34.9], [3.35, 13.83, 32.27], [0.5, 15.63, 31.83], [1.63, 14.06, 28.65], [4.6, 15.69, 29.58], [3.48, 17.61, 49.43], [0.58, 0.17, 49.29], [0.58, 17.61, 46.48], [3.49, 0.17, 46.54], [3.48, 17.61, 43.63], [0.58, 0.17, 43.63], [0.58, 17.61, 40.72], [3.48, 0.17, 40.72], [3.48, 17.61, 37.81], [0.58, 0.17, 37.81], [0.58, 17.61, 34.9], [3.48, 0.17, 34.9], [3.33, 17.51, 32.26], [0.51, 19.38, 31.75], [1.66, 17.33, 28.6], [4.66, 18.57, 29.62], [3.48, 2.1, 49.43], [0.58, 4.04, 49.29], [0.58, 2.1, 46.48], [3.49, 4.04, 46.54], [3.48, 2.1, 43.63], [0.58, 4.04, 43.63], [0.58, 2.1, 40.72], [3.48, 4.04, 40.72], [3.48, 2.1, 37.81], [0.58, 4.04, 37.81], [0.58, 2.1, 34.9], [3.48, 4.04, 34.9], [3.48, 1.95, 32.04], [0.59, 3.95, 31.72], [1.37, 1.58, 28.63], [4.55, 3.79, 29.55], [3.48, 5.98, 49.43], [0.58, 7.92, 49.29], [0.58, 5.98, 46.48], [3.49, 7.92, 46.54], [3.48, 5.98, 43.63], [0.58, 7.92, 43.63], [0.58, 5.98, 40.72], [3.48, 7.92, 40.72], [3.48, 5.98, 37.81], [0.58, 7.92, 37.81], [0.58, 5.98, 34.9], [3.48, 7.92, 34.9], [3.52, 5.98, 32.02], [0.61, 7.99, 31.76], [1.46, 5.94, 28.58], [4.62, 8.15, 29.56], [3.48, 9.85, 49.43], [0.58, 11.8, 49.29], [0.58, 9.85, 46.48], [3.49, 11.8, 46.54], [3.48, 9.86, 43.63], [0.58, 11.79, 43.63], [0.58, 9.86, 40.72], [3.48, 11.79, 40.72], [3.48, 9.86, 37.81], [0.58, 11.79, 37.81], [0.58, 9.86, 34.9], [3.48, 11.79, 34.9], [3.49, 10.02, 32.02], [0.52, 12.04, 31.72], [1.39, 10.37, 28.62], [4.62, 12.77, 29.6]], "relaxed_positions_A": [[1.47, 2.44, 6.75], [1.44, 7.29, 6.75], [0.73, 4.84, 6.57], [2.17, 9.68, 6.57], [3.38, 6.13, 7.31], [5.33, 1.28, 7.31], [3.38, 3.67, 7.34], [5.33, 8.51, 7.34], [3.38, 4.91, 7.93], [5.33, 0.06, 7.93], [2.36, 9.69, 7.92], [0.54, 4.84, 7.92], [2.37, 1.19, 8.62], [0.53, 6.04, 8.62], [2.34, 8.51, 8.65], [0.57, 3.67, 8.65], [5.26, 0.08, 9.33], [3.45, 4.93, 9.33], [4.33, 2.51, 9.42], [4.38, 7.36, 9.42], [1.51, 5.03, 10.85], [1.4, 0.19, 10.85], [0.53, 7.42, 10.99], [2.37, 2.58, 10.99], [3.48, 8.78, 11.54], [5.23, 3.93, 11.54], [3.41, 6.4, 11.62], [5.3, 1.55, 11.62], [3.39, 7.61, 12.27], [5.32, 2.77, 12.27], [2.42, 2.61, 12.36], [0.49, 7.46, 12.36], [2.39, 3.83, 13.0], [0.51, 8.67, 13.0], [2.33, 1.45, 13.08], [0.57, 6.29, 13.08], [5.3, 2.8, 13.64], [3.41, 7.65, 13.64], [4.32, 5.19, 13.77], [4.39, 0.35, 13.77], [1.49, 7.72, 15.2], [1.41, 2.88, 15.2], [0.51, 0.42, 15.33], [2.39, 5.27, 15.33], [3.48, 1.78, 15.89], [5.23, 6.62, 15.89], [3.41, 9.09, 15.97], [5.3, 4.24, 15.97], [3.39, 0.62, 16.61], [5.32, 5.46, 16.61], [2.42, 5.3, 16.7], [0.49, 0.46, 16.7], [2.39, 6.52, 17.34], [0.51, 1.68, 17.34], [2.33, 4.14, 17.43], [0.57, 8.99, 17.43], [5.3, 5.49, 17.98], [3.41, 0.65, 17.98], [4.32, 7.89, 18.11], [4.39, 3.04, 18.11], [1.49, 0.73, 19.54], [1.41, 5.57, 19.54], [0.51, 3.12, 19.67], [2.39, 7.96, 19.67], [3.48, 4.47, 20.23], [5.23, 9.32, 20.23], [3.41, 2.09, 20.31], [5.3, 6.94, 20.31], [3.39, 3.31, 20.95], [5.32, 8.15, 20.95], [2.42, 8.0, 21.05], [0.49, 3.15, 21.05], [2.39, 9.21, 21.69], [0.51, 4.37, 21.69], [2.33, 6.83, 21.77], [0.57, 1.99, 21.77], [5.28, 8.18, 22.32], [3.42, 3.34, 22.32], [4.3, 0.88, 22.45], [4.41, 5.74, 22.44], [1.48, 3.4, 23.89], [1.43, 8.26, 23.88], [0.52, 5.82, 24.03], [2.38, 0.94, 24.07], [3.48, 7.12, 24.56], [5.23, 2.26, 24.56], [3.4, 4.76, 24.61], [5.32, 9.61, 24.61], [3.42, 5.95, 25.3], [5.29, 1.11, 25.32], [2.38, 1.0, 25.46], [0.52, 5.85, 25.42], [2.37, 2.25, 26.03], [0.55, 7.09, 26.02], [2.37, 9.49, 26.08], [0.55, 4.65, 26.08], [5.17, 1.15, 26.67], [3.56, 5.97, 26.66], [4.33, 3.52, 26.56], [4.39, 8.34, 26.56], [1.47, 12.14, 6.75], [1.44, 16.98, 6.75], [0.73, 14.53, 6.57], [2.17, 19.37, 6.57], [3.38, 15.82, 7.31], [5.33, 10.97, 7.31], [3.38, 13.36, 7.34], [5.33, 18.2, 7.34], [3.38, 14.6, 7.93], [5.33, 9.75, 7.93], [2.36, 19.38, 7.92], [0.54, 14.53, 7.92], [2.37, 10.88, 8.62], [0.53, 15.73, 8.62], [2.34, 18.21, 8.65], [0.57, 13.36, 8.65], [5.26, 9.77, 9.33], [3.45, 14.62, 9.33], [4.33, 12.2, 9.42], [4.38, 17.05, 9.42], [1.51, 14.72, 10.85], [1.4, 9.88, 10.85], [0.53, 17.11, 10.99], [2.37, 12.27, 10.99], [3.48, 18.47, 11.54], [5.23, 13.62, 11.54], [3.41, 16.09, 11.62], [5.3, 11.24, 11.62], [3.39, 17.3, 12.27], [5.32, 12.46, 12.27], [2.42, 12.3, 12.36], [0.49, 17.15, 12.36], [2.39, 13.52, 13.0], [0.51, 18.37, 13.0], [2.33, 11.14, 13.08], [0.57, 15.99, 13.08], [5.3, 12.49, 13.64], [3.41, 17.34, 13.64], [4.32, 14.88, 13.77], [4.39, 10.04, 13.77], [1.49, 17.41, 15.2], [1.41, 12.57, 15.2], [0.51, 10.12, 15.33], [2.39, 14.96, 15.33], [3.48, 11.47, 15.89], [5.23, 16.31, 15.89], [3.41, 18.78, 15.97], [5.3, 13.93, 15.97], [3.39, 10.31, 16.61], [5.32, 15.15, 16.61], [2.42, 14.99, 16.7], [0.49, 10.15, 16.7], [2.39, 16.21, 17.34], [0.51, 11.37, 17.34], [2.33, 13.83, 17.43], [0.57, 18.68, 17.43], [5.3, 15.19, 17.98], [3.41, 10.34, 17.98], [4.32, 17.58, 18.11], [4.39, 12.73, 18.11], [1.49, 10.42, 19.54], [1.41, 15.26, 19.54], [0.51, 12.81, 19.67], [2.39, 17.65, 19.67], [3.48, 14.16, 20.23], [5.23, 19.01, 20.23], [3.41, 11.78, 20.31], [5.3, 16.63, 20.31], [3.39, 13.0, 20.95], [5.32, 17.84, 20.95], [2.42, 17.69, 21.05], [0.49, 12.84, 21.05], [2.39, 18.9, 21.69], [0.51, 14.06, 21.69], [2.33, 16.52, 21.77], [0.57, 11.68, 21.77], [5.29, 17.88, 22.32], [3.42, 13.03, 22.32], [4.3, 10.59, 22.45], [4.4, 15.43, 22.46], [1.47, 13.1, 23.9], [1.41, 17.94, 23.9], [0.52, 15.51, 24.06], [2.39, 10.69, 24.05], [3.46, 16.81, 24.58], [5.22, 11.98, 24.6], [3.4, 14.45, 24.63], [5.29, 19.28, 24.65], [3.36, 15.65, 25.32], [5.29, 10.8, 25.32], [2.39, 10.71, 25.44], [0.49, 15.55, 25.46], [2.35, 11.94, 26.07], [0.5, 16.79, 26.05], [2.34, 19.19, 26.15], [0.51, 14.35, 26.12], [5.17, 10.79, 26.67], [3.39, 15.66, 26.67], [4.32, 13.19, 26.6], [4.38, 18.04, 26.61], [3.68, 13.74, 49.39], [0.77, 15.68, 49.26], [0.78, 13.74, 46.44], [3.68, 15.68, 46.5], [3.67, 13.74, 43.59], [0.77, 15.68, 43.59], [0.77, 13.74, 40.68], [3.67, 15.68, 40.68], [3.67, 13.74, 37.77], [0.77, 15.68, 37.77], [0.77, 13.74, 34.87], [3.67, 15.68, 34.87], [3.52, 13.85, 32.19], [0.63, 15.69, 31.82], [1.57, 14.02, 28.8], [4.59, 15.77, 29.54], [3.68, 17.61, 49.39], [0.77, 0.17, 49.26], [0.78, 17.61, 46.44], [3.68, 0.17, 46.5], [3.67, 17.62, 43.59], [0.77, 0.17, 43.59], [0.77, 17.62, 40.68], [3.67, 0.17, 40.68], [3.67, 17.62, 37.77], [0.77, 0.17, 37.77], [0.77, 17.62, 34.87], [3.67, 0.17, 34.87], [3.5, 17.53, 32.21], [0.63, 19.4, 31.72], [1.61, 17.37, 28.71], [4.55, 18.94, 29.57], [3.68, 2.11, 49.39], [0.77, 4.05, 49.26], [0.78, 2.11, 46.44], [3.68, 4.05, 46.5], [3.67, 2.11, 43.59], [0.77, 4.05, 43.59], [0.77, 2.11, 40.68], [3.67, 4.05, 40.68], [3.67, 2.11, 37.77], [0.77, 4.05, 37.77], [0.77, 2.11, 34.87], [3.67, 4.05, 34.87], [3.58, 1.97, 32.02], [0.7, 3.99, 31.68], [1.4, 1.65, 28.65], [4.6, 3.87, 29.56], [3.68, 5.99, 49.39], [0.77, 7.93, 49.26], [0.78, 5.99, 46.44], [3.68, 7.93, 46.5], [3.67, 5.99, 43.59], [0.77, 7.93, 43.59], [0.77, 5.99, 40.68], [3.67, 7.93, 40.68], [3.67, 5.99, 37.77], [0.77, 7.93, 37.77], [0.77, 5.99, 34.87], [3.67, 7.93, 34.87], [3.62, 5.98, 32.03], [0.72, 7.97, 31.71], [1.51, 5.96, 28.61], [4.66, 8.08, 29.57], [3.68, 9.86, 49.39], [0.77, 11.8, 49.26], [0.78, 9.86, 46.44], [3.68, 11.8, 46.5], [3.67, 9.86, 43.59], [0.77, 11.8, 43.59], [0.77, 9.86, 40.68], [3.67, 11.8, 40.68], [3.67, 9.86, 37.77], [0.77, 11.8, 37.77], [0.77, 9.86, 34.87], [3.67, 11.8, 34.87], [3.59, 9.99, 32.02], [0.63, 11.95, 31.7], [1.42, 10.31, 28.64], [4.52, 12.35, 29.56]], "largest_force_eV_per_A": 0.05}, "run_times": ["structure search with the learned potential PET-MAD and D3 (280 atoms): 1,077 s on 16 vCPUs (AMD EPYC).", "r²SCAN+rVV10 potentials and edges of a bulk crystal in our DFT code, 2 runs (2 to 20 atoms): 3 to 9 s each on 16 vCPUs (AMD EPYC).", "HSE06 band edges of a bulk crystal in our DFT code, 2 runs (2 to 20 atoms): 4 to 14 s each on 16 vCPUs (AMD EPYC).", "r²SCAN+rVV10 relaxation of a slab in our DFT code (280 atoms): 1,329 s on 60 vCPUs (AMD EPYC).", "r²SCAN+rVV10 single point of a slab in our DFT code (280 atoms): 223 s on 60 vCPUs (Intel Xeon).", "r²SCAN+rVV10 relaxation of a slab in our DFT code, 2 runs (80 to 200 atoms): 108 to 436 s each on 16 vCPUs (Intel Xeon).", "r²SCAN+rVV10 single point of a slab in our DFT code, 2 runs (80 to 200 atoms): 143 to 187 s each on 16 vCPUs (Intel Xeon)."]}